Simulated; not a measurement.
{"title": "Ordered monolayers of R–C≡CH (R = 1H,1H,2H,2H-perfluorodecyl) on diamond(111), with one H on each top C atom", "method": "Plane-wave PAW DFT in VASP 6.6.1, at 0 K with no vibrations. rev-vdW-DF2 relaxed the structures, and r²SCAN+rVV10, optB88-vdW and BEEF-vdW are single points on those. The three vdW-DFs use VASP's recommended PAW datasets at 500 eV, and r²SCAN+rVV10 harder ones at 600 eV. The single points have real-space projectors, a dipole correction and on a metal a finer mesh of k-points than the relaxations. Smearing is Gaussian, of 0.15 eV on a metal and otherwise 0.03, and energies are extrapolated to none. At each density, rigid molecules with extended chains were packed from random starts, the learned potential PET-MAD-S with D3 relaxed and varied the best of those, and DFT relaxed the lowest few. The free molecule is the lowest of up to four conformers, with its chain extended.", "known_errors": "This kind of calculation missed our marks against measured monolayers, each of which was compared at its measured density, or else at the one with the lowest energy per molecule. For 33 layers the change of work function was off by 0.5 to 0.6 eV (69 to 87%, by the functional), mostly too negative, which is about as poor as guessing one value. Only 8 of those were measured from a clean face, and there rev-vdW-DF2 was off by 0.4 eV (56%). The tilts of 22 were off by 23° (109%), mostly too large. The thicknesses of 13 were off by 18%, and the densities of 18 by 19%, both mostly too small. The energies are unchecked. A second, harder search of 55 random layers found a packing over 0.1 eV lower for 3 of them, by up to 0.3 eV (16%). It moved their changes of work function, which depend strongly on the packing, by about 0.14 eV (12%) on average, and by up to 1.6 eV. Finer k-points moved 16 layers' energies by at most 0.02 eV (0.3% on average). The layer is a perfect crystal with at most three molecules in its cell, on a flat face. So small a cell can space the heads unevenly, which overstates a layer's crowding. A real layer has disordered chains, domains and pinholes, and may rebuild the face, as thiolates do on Cu, Ag and Au by binding adatoms. The search started from the stated form of the head, with acidic protons free to move, so another form may be lower. No barrier to forming the layer, or to its falling apart, was calculated. The energies leave out the entropy that a gas loses on binding, and any solvent, so they don't by themselves say which density forms. ", "face": {"name": "diamond(111), with one H on each top C atom", "made": "The slab was cut from the bulk crystal, with 3 bilayers and an H-capped back. The lowest bilayer and its H are held. It keeps the lattice constants of r²SCAN+rVV10, and was relaxed again in each layer's own cell."}, "molecule": {"formula": "C₁₂H₅F₁₇", "smiles": "C#CCCC(F)(F)C(F)(F)C(F)(F)C(F)(F)C(F)(F)C(F)(F)C(F)(F)C(F)(F)F", "R": "1H,1H,2H,2H-perfluorodecyl"}, "equation": "C–H* + R–C≡CH → C–CH=CHR*", "notation": "* marks what is on the face, and a negative energy is downhill from the clean face and the gas. A tilt is from the face's normal, and the thickness runs from the clean face's highest atom to each molecule's highest, both other than H, and is averaged over the cell's molecules. The change of work function is that of the vacuum level over the face, against that under the slab. It leaves out band bending.", "layers": [{"molecules_per_nm²": 3.65, "area_per_molecule_Å²": 27.4, "molecules_in_the_cell": 2, "k_points": "2×4", "energy_of_the_equation_per_molecule_eV": {"rev-vdW-DF2": -1.82, "r²SCAN+rVV10": -2.11, "optB88-vdW": -2.33, "BEEF-vdW": -1.69}, "energy_per_area_in_rev-vdW-DF2_eV_per_nm²": -6.6, "change_of_work_function_eV": {"rev-vdW-DF2": 1.35, "r²SCAN+rVV10": 1.41, "optB88-vdW": 1.38, "BEEF-vdW": 1.39}, "tilt_of_each_tail_degrees": [31, 30], "thickness_Å": 14.9, "gauche_bonds_within_the_cell's_tails": 0, "each_molecule's_bonds_to_the_face_Å": ["C–C 1.54", "C–C 1.53"], "packings_relaxed_with_the_potential": 80, "DFT's_other_packings_above_it_eV_per_molecule": [0.02, 0.06]}, {"molecules_per_nm²": 3.04, "area_per_molecule_Å²": 32.9, "molecules_in_the_cell": 1, "k_points": "3×4", "energy_of_the_equation_per_molecule_eV": {"rev-vdW-DF2": -1.88, "r²SCAN+rVV10": -2.13, "optB88-vdW": -2.37, "BEEF-vdW": -1.74}, "energy_per_area_in_rev-vdW-DF2_eV_per_nm²": -5.7, "change_of_work_function_eV": {"rev-vdW-DF2": 0.52, "r²SCAN+rVV10": 0.57, "optB88-vdW": 0.54, "BEEF-vdW": 0.55}, "tilt_of_each_tail_degrees": [46], "thickness_Å": 13.2, "gauche_bonds_within_the_cell's_tails": 0, "each_molecule's_bonds_to_the_face_Å": ["C–C 1.53"], "packings_relaxed_with_the_potential": 64, "DFT's_other_packings_above_it_eV_per_molecule": [0.0, 0.08]}, {"molecules_per_nm²": 2.61, "area_per_molecule_Å²": 38.4, "molecules_in_the_cell": 1, "k_points": "3×3", "energy_of_the_equation_per_molecule_eV": {"rev-vdW-DF2": -1.78, "r²SCAN+rVV10": -1.96, "optB88-vdW": -2.2, "BEEF-vdW": -1.64}, "energy_per_area_in_rev-vdW-DF2_eV_per_nm²": -4.6, "change_of_work_function_eV": {"rev-vdW-DF2": 0.17, "r²SCAN+rVV10": 0.21, "optB88-vdW": 0.19, "BEEF-vdW": 0.2}, "tilt_of_each_tail_degrees": [51], "thickness_Å": 12.6, "gauche_bonds_within_the_cell's_tails": 0, "each_molecule's_bonds_to_the_face_Å": ["C–C 1.52"], "packings_relaxed_with_the_potential": 51, "DFT's_other_packings_above_it_eV_per_molecule": [0.04, 0.04]}], "between_the_densities": {"molecules_per_nm²_with_the_lowest_energy_per_molecule": {"rev-vdW-DF2": 3.04, "r²SCAN+rVV10": 3.04, "optB88-vdW": 3.04, "BEEF-vdW": 3.04}, "one_density_is_within_0.05_eV_of_the_lowest_in_every_method": true, "energy_of_each_added_molecule_eV": {"from 2.61 to 3.04 per nm²": {"rev-vdW-DF2": -2.5, "r²SCAN+rVV10": -3.2, "optB88-vdW": -3.4, "BEEF-vdW": -2.3}, "from 3.04 to 3.65 per nm²": {"rev-vdW-DF2": -1.5, "r²SCAN+rVV10": -2.0, "optB88-vdW": -2.2, "BEEF-vdW": -1.5}}, "note": "An added molecule's energy is a small difference between two layers, which magnifies their errors several times."}, "structure_of_one_layer": {"molecules_per_nm²": 2.61, "cell_Å": [[-5.031, -4.357, 0.0], [1.258, -6.535, 0.0], [0.0, 0.0, 42.0]], "atoms_Å": ["C -1.26 -7.99 2.10 held", "H -1.26 -7.99 1.00 held", "C -2.52 -8.71 2.61 held", "C -1.26 -2.18 4.16", "C -2.52 -2.90 4.68", "C -0.00 -2.91 6.21", "C -1.25 -3.64 6.71", "H -1.23 -3.69 7.82", "C -2.52 -5.81 2.10 held", "H -2.52 -5.81 1.00 held", "C -3.77 -6.54 2.61 held", "C -1.26 -6.54 4.16", "C -2.51 -7.26 4.69", "C 0.00 -7.26 6.24", "C -1.27 -7.98 6.79", "C 0.00 -5.81 2.10 held", "H 0.00 -5.81 1.00 held", "C -1.26 -6.54 2.61 held", "C -0.00 -0.00 4.16", "C -0.00 -7.26 4.68", "C -3.77 -5.08 6.20", "C 0.02 -1.45 6.71", "H 0.08 -1.44 7.81", "C -1.26 -3.63 2.10 held", "H -1.26 -3.63 1.00 held", "C -2.52 -4.36 2.61 held", "C 0.00 -4.36 4.16", "C -1.26 -5.08 4.67", "C -3.77 -9.44 6.21", "C 0.00 -5.80 6.71", "H 0.00 -5.78 7.82", "C -3.77 -7.99 2.10 held", "H -3.77 -7.99 1.00 held", "C 0.00 -4.36 2.61 held", "C -2.51 -8.71 4.16", "C -3.77 -9.44 4.67", "C -2.52 -2.91 6.24", "C -3.78 -3.64 6.71", "H -3.80 -3.66 7.82", "C 0.00 -1.45 2.10 held", "H 0.00 -1.45 1.00 held", "C -1.26 -2.18 2.61 held", "C -3.77 -6.54 4.16", "C -0.00 -2.90 4.67", "C -2.52 -7.26 6.25", "C -3.79 -7.99 6.71", "H -3.84 -8.03 7.81", "C -3.77 -3.63 2.10 held", "H -3.77 -3.63 1.00 held", "C 0.00 0.00 2.61 held", "C -2.51 -4.35 4.16", "C -3.77 -5.08 4.67", "C -1.26 -5.08 6.21", "C -2.52 -5.79 6.71", "H -2.52 -5.73 7.81", "C -1.17 -8.03 8.31", "C -1.96 -7.61 9.31", "C -1.59 -7.80 10.75", "C -1.57 -6.51 11.58", "C -2.93 -5.87 11.81", "F -3.90 -6.82 12.05", "F -3.35 -5.16 10.69", "C -2.90 -4.88 13.02", "F -2.39 -5.57 14.09", "F -2.03 -3.87 12.69", "C -4.25 -4.25 13.49", "F -4.82 -3.59 12.43", "F -5.09 -5.26 13.87", "C -4.09 -3.23 14.68", "F -3.43 -3.85 15.70", "F -3.35 -2.18 14.24", "C -5.44 -2.67 15.26", "F -6.06 -1.98 14.27", "F -6.23 -3.71 15.65", "C -5.26 -1.72 16.51", "F -4.73 -2.45 17.54", "F -4.39 -0.72 16.19", "C -6.59 -1.07 17.02", "F -7.15 -0.33 16.01", "F -7.45 -2.06 17.39", "C -6.43 -0.10 18.24", "F -5.92 -0.75 19.31", "F -7.66 0.36 18.57", "F -5.64 0.95 17.93", "H -0.25 -8.50 8.67", "H -2.91 -7.11 9.14", "H -0.59 -8.26 10.83", "H -2.30 -8.50 11.23", "H -1.15 -6.74 12.57", "H -0.92 -5.75 11.12"]}, "run_times": ["rev-vdW-DF2 relaxation of a molecule in VASP, with the learned potential PET-MAD-S choosing the steps (34 atoms): 715 s on 32 vCPUs (AMD EPYC).", "single points of a molecule in VASP, in rev-vdW-DF2, optB88-vdW, BEEF-vdW (34 atoms): 3,075 s on 32 vCPUs (AMD EPYC).", "single points of a molecule in VASP, in r²SCAN+rVV10 (34 atoms): 609 s on 32 vCPUs (AMD EPYC).", "single points of a molecule in VASP, in rev-vdW-DF2, optB88-vdW (34 atoms): 1,267 s on 32 vCPUs (AMD EPYC).", "search over packings with the learned potential PET-MAD-S and D3 (148 atoms): 1,030 s on 32 vCPUs (AMD EPYC).", "rev-vdW-DF2 relaxation in VASP, with the learned potential PET-MAD-S choosing the steps, 13 runs (56 to 148 atoms): 185 to 1,534 s each on 32 vCPUs (AMD EPYC, Intel Xeon).", "single points in VASP, in rev-vdW-DF2, optB88-vdW, BEEF-vdW, 5 runs (56 to 148 atoms): 258 to 1,506 s each on 32 vCPUs (AMD EPYC, Intel Xeon).", "single points in VASP, in r²SCAN+rVV10, 6 runs (48 to 148 atoms): 316 to 1,453 s each on 32 vCPUs (AMD EPYC, Intel Xeon).", "single points in VASP, in rev-vdW-DF2, with spin, 3 runs (82 to 148 atoms): 427 to 1,205 s each on 32 vCPUs (AMD EPYC, Intel Xeon).", "search over packings with the learned potential PET-MAD-S and D3, 2 runs (82 to 90 atoms): 385 to 488 s each on 16 vCPUs (AMD EPYC, Intel Xeon).", "rev-vdW-DF2 relaxation in VASP, with the learned potential PET-MAD-S choosing the steps, 2 runs (48 atoms): 433 to 467 s each on 16 vCPUs (AMD EPYC, Intel Xeon).", "single points in VASP, in rev-vdW-DF2, optB88-vdW, BEEF-vdW (48 atoms): 4,579 s on 16 vCPUs (AMD EPYC)."]}